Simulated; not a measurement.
{"reaction": "Al(CH3)2Cl + O → Al(CH2)(CH3)Cl + OH", "what": "Abstraction in the gas: O takes H from C.", "about": "One reaction of two uncharged molecules in the gas. The first is a precursor for atomic layer or chemical vapour deposition, a fragment of one or the product of its earlier exchanges, and the other a co-reactant, etchant, by-product or radical that it may meet. Such reactions run where doses overlap, and are only analogues of those on a surface. The reaction was listed by rule, so the same pair may react faster in another way, and its molecules may never have been made. Each is taken as a monomer, though some, such as BH3 and many of Al's, dimerise. Formulas show which atoms are joined, and no multiple bonds.", "method": {"program": "PySCF 2.15.1, in Gaussian basis sets with density fitting. Elements beyond Kr have scalar-relativistic core potentials, and lighter ones no relativity.", "search": "The learned potential OrbMol-v2 searched each molecule's shapes, conformers and spins. It sought the path from random guesses with the bonds half made, and by drawing the free molecules together, and followed each saddle down on both sides. Isomers of one complex are taken to interconvert freely.", "structures": "The lowest few forms of each molecule and the lowest path's saddles were relaxed in ωB97X-D3(BJ), in def2-TZVP with def2-SVP on C and H. So were that path's intermediates, and the reactants' complex and the deepest one where the potential binds them by over 34 kJ/mol, in one whole spin. That functional also gave the harmonic vibrations (by finite differences), the dipoles, the Mayer bond orders and the Hirshfeld charges, whose free atoms are spherical, spin-restricted Hartree–Fock ones.", "energies": "Single points on those structures in def2-TZVPD, with no counterpoise correction. ωB97M-V is the main method, and each molecule has the spin that is lowest in it. Open shells are unrestricted, and so is a singlet saddle, pair's complex or molecule with a partly filled d shell, where ωB97X-D3(BJ) finds that lower. Those states were tested for stability only in that functional, from which the others start. The d⁰ molecules of Cr, Ru and Os were tested too, unless a doubt says otherwise, but are taken as open shells only where all four functionals prefer that by 8 kJ/mol or more, since exact exchange favours it. Other singlet molecules are restricted and untested. r²SCAN has no exact exchange, and usually puts barriers too low. Spin–orbit coupling is left out, but for the levels of free O, OH and halogen atoms, which are from separate first-order PBE0 runs in our DFT code.", "CCSD(T)": "On restricted Hartree–Fock orbitals with a frozen core, in def2-TZVPP, plus MP2's change on going to def2-QZVPP. It isn't extrapolated to a complete basis. Transition metals' outer s and p shells, and the d shells of Ga to Br and In to I, are correlated in these valence bases with no counterpoise correction, which overbinds their saddles and complexes (by up to 26 kJ/mol, or 39%, in a few tests in MP2).", "thermal_terms": "Ideal gases at 1 bar, of rigid rotors with unscaled harmonic vibrations, each in one conformer. The entropy of modes under about 100 cm⁻¹ is damped by Grimme's formula. All the methods share these terms.", "rates": "Transition-state theory from the free reactants over each saddle, with Eckart's tunnelling. That is in series with their meeting, as hard spheres 5 Å across, and with the products' parting, by detailed balance with such a meeting (or for a single product, with its falling apart at kT/h). They're forward rates, in the limit of high pressure, with any complex in a steady state. An error of 10 kJ/mol changes one eightfold at 300 °C. The shared entropies' error can be tenfold too, and isn't in the spread."}, "known_errors": ["Against measurements on small molecules, ωB97M-V missed three of our five marks. Its reaction enthalpies are off by 7 kJ/mol on average (8%) in 27 cases with no transition metal, which passed, and by 20 (24%) in 14 with one, which missed. Its 16 rates of abstraction are off threefold on average, which passed. Its 12 other rates are off twentyfold, and their changes between like cases by 106%, which missed. The worst are its only two of transition metals: Ti(NMe2)4 with NH3 is ten million times too slow, for no known reason, and Fe(CO)4 with H2, which changes spin, 20,000 times too fast. Its 20 activation energies are off by 7 kJ/mol (42%), which missed. In that order CCSD(T), which lacks that Ti case, is off by 6%, 16%, elevenfold, eightfold and 21%. Four more cases have no calculated rate. Nearly all the rates are of silanes and germanes, and none is of Mo, W, Ru, Rh or Ir, nor of an exchange between centres, a silylation, an addition to an oxo or a transfer of O.", "In 47 random cases with a rate, most of them small, a separate search from other random starts gave one over ten times higher in 1 (2%), by 300,000 times, and over ten times lower in 2.", "DFT refines only the potential's lowest saddle for a stage, unless that fails. "], "molecules": {"Al(CH3)2Cl": {"spin": "singlet", "reacting_bonds": ["C–H 1.10 Å, order 0.93"], "charges_e": ["Al +0.58", "C -0.31"], "dipole_D": 2.18, "symmetry_number": 2}, "O": {"spin": "triplet", "dipole_D": 0.0, "symmetry_number": 1}, "Al(CH2)(CH3)Cl": {"spin": "doublet", "charges_e": ["Al +0.55"], "dipole_D": 2.24, "symmetry_number": 1}, "OH": {"spin": "doublet", "reacting_bonds": ["O–H 0.98 Å, order 0.99"], "charges_e": ["O -0.17"], "dipole_D": 1.75, "symmetry_number": 1}}, "reaction_enthalpy_at_298_K_kJ_mol": {"ωB97M-V": -15.9, "PW6B95-D3(BJ)": -13.7, "PBE0-D3(BJ)": -20.4, "r²SCAN-D4": -38.0, "CCSD(T)": -14.0, "range": "24.3 kJ/mol, 119% of their mean size", "signs": "agree"}, "of_which_zero_point_kJ_mol": -10.5, "reaction_entropy_at_298_K_J_mol_K": 21.9, "ωB97M-V_reaction_free_energy_at_1_bar_kJ_mol": {"100 °C": -24.5, "200 °C": -27.4, "300 °C": -30.5, "400 °C": -33.7}, "paths": [{"whole_spin": "triplet", "tries": 264, "path": "The lowest found. A lower one may exist.", "stages": [{"saddle_between": "the reactants' complex and the products' complex, by descents in DFT", "imaginary_mode_cm-1": "1592i", "enthalpy_over_the_free_reactants_at_298_K_kJ_mol": {"ωB97M-V": -100.8, "PW6B95-D3(BJ)": -108.4, "PBE0-D3(BJ)": -115.0, "r²SCAN-D4": -150.1, "CCSD(T)": -96.7, "range": "53.4 kJ/mol, 47% of their mean size", "signs": "agree"}, "of_which_zero_point_kJ_mol": -13.9, "entropy_at_298_K_J_mol_K": -118.4, "parting": ["C–H 1.29 Å, order 0.53"], "forming": ["O–H 1.22 Å, order 0.42"], "other_bonds_between_the_two": ["Al–O 1.76 Å, order 1.03", "C–O 2.37 Å, order 0.13"], "charge_on_the_first_reactants_atoms_e": 0.33, "spin_on_them": 1.39, "structure_Å": "Al 0.00 0.00 0.00; C 0.20 -1.77 -1.68; H -0.75 -0.90 -1.81; H -0.07 -2.73 -1.24; H 1.09 -1.63 -2.31; C 1.60 1.08 0.03; H 1.43 2.00 0.62; H 1.92 1.39 -0.98; H 2.44 0.55 0.52; Cl -0.53 -1.08 1.73; O -1.20 0.10 -1.28"}], "lowest_complexes_found": [{"what": "the products' complex", "enthalpy_over_the_free_reactants_at_298_K_kJ_mol": {"ωB97M-V": -223.1, "PW6B95-D3(BJ)": -224.9, "PBE0-D3(BJ)": -228.2, "r²SCAN-D4": -264.3, "range": "41.2 kJ/mol, 18% of their mean size", "signs": "agree"}, "entropy_at_298_K_J_mol_K": -96.6, "parting": ["C–H 4.00 Å, order 0.00"], "forming": ["O–H 0.96 Å, order 0.94"], "other_bonds_between_the_two": ["Al–O 1.70 Å, order 1.21"], "charge_on_the_first_reactants_atoms_e": 0.42, "spin_on_them": 1.96}, {"what": "the reactants' complex", "enthalpy_over_the_free_reactants_at_298_K_kJ_mol": {"ωB97M-V": -144.0, "PW6B95-D3(BJ)": -151.7, "PBE0-D3(BJ)": -151.0, "r²SCAN-D4": -182.8, "range": "38.8 kJ/mol, 25% of their mean size", "signs": "agree"}, "entropy_at_298_K_J_mol_K": -104.0, "parting": ["C–H 1.09 Å, order 0.94"], "forming": ["O–H 3.03 Å, order 0.00"], "other_bonds_between_the_two": ["Al–O 1.75 Å, order 1.10"], "charge_on_the_first_reactants_atoms_e": 0.28, "spin_on_them": 1.02}]}], "rates": {"°C": [100, 200, 300, 400], "log10_rate_constant_cm3_per_molecule_and_s": {"ωB97M-V": [-9.2, -9.2, -9.1, -9.1], "PW6B95-D3(BJ)": [-9.2, -9.2, -9.1, -9.1], "PBE0-D3(BJ)": [-9.2, -9.2, -9.1, -9.1], "r²SCAN-D4": [-9.2, -9.2, -9.1, -9.1], "CCSD(T)": [-9.2, -9.2, -9.1, -9.1], "range": [0.0, 0.0, 0.0, 0.0]}, "ωB97M-V_log10_chance_per_collision": [0.0, 0.0, 0.0, 0.0], "ωB97M-V_limited_at_300_°C_by": "the reactants' meeting, so this is only a ceiling, and the need to line up can make the real rate far lower", "ωB97M-V_tunnelling_factor_at_the_highest_saddle": [1.0, 1.0, 1.0, 1.0]}, "doubts": ["Some of these results are doubtful; see the notes after them."], "notes_on_the_results": {"doubts": ["Its highest saddle lies below the free reactants in electronic energy, where transition-state theory overstates the rate. No barrier was sought on the way into the complex before it.", "At 100 °C and 1 bar a complex's free energy in ωB97M-V is 163 kJ/mol under both the free reactants' and the products'. So once collisions have cooled it the pair can be held there, and the products may come far more slowly than this rate, which counts only free reactants."]}, "run_times": ["search over shapes, conformers and spins, with the learned potential OrbMol-v2, 3 runs (2 to 10 atoms): 9 to 28 s each on 4 vCPUs (AMD EPYC, Intel Xeon).", "ωB97X-D3(BJ) relaxations and vibrations, and single points in four functionals, in PySCF, 4 runs (1 to 10 atoms): 5 to 287 s each on 4 vCPUs (AMD EPYC).", "search for a reaction's path, with the learned potential OrbMol-v2, 2 runs (11 atoms): 286 to 345 s each on 16 vCPUs (AMD EPYC).", "ωB97X-D3(BJ) saddle search and vibrations, and single points in four functionals, in PySCF (11 atoms): 1,040 s on 8 vCPUs (AMD EPYC).", "ωB97X-D3(BJ) relaxation of a complex, its vibrations, and single points in four functionals, in PySCF, 2 runs (11 atoms): 323 to 340 s each on 8 vCPUs (AMD EPYC).", "CCSD(T) in a triple-zeta basis, and MP2 in that and a quadruple-zeta one, in PySCF (11 atoms): 1,032 s on 16 vCPUs (AMD EPYC).", "CCSD(T) in a triple-zeta basis, and MP2 in that and a quadruple-zeta one, in PySCF, 2 runs (9 to 10 atoms): 167 to 431 s each on 8 vCPUs (AMD EPYC).", "CCSD(T) in a triple-zeta basis, and MP2 in that and a quadruple-zeta one, in PySCF, 2 runs (1 to 2 atoms): 5 s each on 4 vCPUs (AMD EPYC)."]}